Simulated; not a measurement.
{"material": "F-43m NiMnSb(111) on P4₂/nmc ZrO₂(101)", "family": "metals on semiconductors and insulators", "design": {"substrate": "ZrO2 P4_2/nmc", "film": "NiMnSb", "fit": 1}, "method": "One abrupt interface between two stoichiometric slabs in vacuum, at 0 K, with the film strained to the substrate. Indices are on the axes of each space group's standard setting. Each crystal was relaxed beforehand in r²SCAN+rVV10 in VASP. The learned potential PET-MAD ranked its faces and endings, and with D3 chose the arrangement, and but for magnetic metals and some other magnets set the film's thinning and inner displacements and each slab's far face, which DFT holds as they are. r²SCAN+rVV10 in our DFT code (PAW, 480 eV, dipole correction) relaxed up to 6 Å on each side of the interface, and the same atoms of each slab alone, for up to three pairs of endings. The values are those of the pair with the highest work of separation less the cost of its two cuts, which is the potential's less what the bare slabs gain in DFT. Band edges are those of the unstrained bulk crystals in HSE06, plus any spin–orbit shift from r²SCAN in VASP, lined up by the atoms' potentials in each slab's middle, and followed to the interface along any field there.", "check_against_measurements": {"summary": "The barriers were compared with published measurements on 249 pairs, whatever face was measured and with a pair's two barriers related by its measured gap, and were 0.45 eV off for electrons and 0.53 for holes (root mean square), with the largest misses on wide gaps. Their differences between two substrates under one metal beat predicting none, though for electrons only narrowly without the gaps of over 5 eV, but those between two metals on one substrate didn't: they were 0.44 eV off against 0.38, though 70% of those measured at 0.2 eV or more had the right sign. The works were compared with those of 62 pairs, mostly from liquid drops on ceramics or glass and then raised by 28% (the median by which the solid metals' calculated surface energies exceed their liquids' measured surface tensions), and were 0.76 J/m² too high on average, most of all on nitrides, SiC and diamond, and their differences were worse than predicting none (1.04 against 0.54 J/m²). The dipole is unchecked. Where two metals' barriers were calculated to differ by 0.65 eV or more, the measured difference was typically a third of that, so a ranking of metals is the calculation's, and may not hold in real contacts. The 25 electron barriers that were calculated at 0.6 eV or less, with 1.5 eV or more for holes, were 0.5 eV too low on average. About a fifth of the library was added after this comparison: most of its magnets, ordered alloys and semimetals, every crystal of over 24 atoms, and those with Pr, Nd or a noble gas. Eleven electron barriers with those metals, seven of them Cr's, were then 0.77 eV off, or 0.43 without Cr on BN, which was 2.2 eV too low. Three more were stopped unfinished.", "properties": {"electron barrier": {"bar": "missed, with an error in a change of substrate of 0.63 eV, against a bar of 0.40 and 1.31 for predicting no change", "least_change_taken_as_resolved": "0.65 eV"}, "hole barrier": {"bar": "missed, with an error in a change of substrate of 0.80 eV, against a bar of 0.40 and 1.71 for predicting no change", "least_change_taken_as_resolved": "0.8 eV"}}, "failed": {"a barrier's change between two metals on one substrate": "an error of 0.44 eV, against a bar of 0.40 and 0.38 for predicting no change", "work of separation": "an error in a change of 1.04 J/m², against a bar of 0.45 and 0.54 for predicting no change"}}, "known_limit": "Against measurements of liquid metals on crystals with a gap, this method's works of separation did worse than predicting no change. They are those of ideal, clean faces, and can be many times the measured ones, above all on diamond, SiC and nitrides.", "warnings": ["r²SCAN often makes a magnetic metal's moments too large, as it may NiMnSb's.", "Nothing tests how far the two crystals would react in time, or whether this interface could be grown. Other faces, endings or oxygen contents can give very different values."], "substrate": {"formula": "ZrO2", "space_group": "P4_2/nmc", "lattice_lengths_A": [3.596, 3.596, 5.201], "face": "(101)", "cells_in_the_ending": 1, "outer_planes_before_relaxing": "O₂, Zr₂ at 0.9 Å, O₂ at 1.6 Å, O₂ at 3.1 Å", "on_the_relaxed_bare_face": "each element's outermost atom lies at a depth of 0.0 Å for O and 0.8 Å for Zr", "hse06_gap_eV": 5.69, "r2scan_rvv10_gap_without_spin_orbit_coupling_eV": 4.58, "spin_orbit_coupling_included": true, "bare_ionisation_energy_eV": 8.26, "bare_electron_affinity_eV": 2.57}, "film": {"formula": "NiMnSb", "space_group": "F-43m", "lattice_lengths_A": [5.867, 5.867, 5.867], "face": "(111)", "cells_in_the_ending": 1, "outer_planes_before_relaxing": "Mn, Ni at 0.8 Å, Sb at 1.7 Å", "on_the_relaxed_bare_face": "each element's outermost atom lies at a depth of 0.0 Å for Mn, 0.7 Å for Ni and 1.5 Å for Sb", "note": "The lattice lengths are the unstrained crystal's, and the bare levels the strained film's.", "bare_work_function_eV": 3.7}, "fit": "3 cells of NiMnSb(111) on 2 of ZrO₂(101), with [1-21] along [010], in 45.5 Å² and 120 atoms; the film is strained by +1.6% and +0.1% in the plane and −0.9% along its normal", "values": {"electron_barrier_eV": 1.84, "hole_barrier_eV": 3.86, "work_of_separation_J_per_m2": 1.37, "shortest_distance_across_A": 1.9, "interface_dipole_eV": -0.7}, "standard_errors": {}, "definitions": {"electron_barrier_eV": "The substrate's conduction edge less the Fermi level.", "hole_barrier_eV": "The Fermi level less the substrate's valence edge.", "work_of_separation_J_per_m2": "The energy to part the interface into two relaxed slabs, with the film still strained.", "shortest_distance_across_A": "The shortest distance between an atom of the substrate and one of the film.", "interface_dipole_eV": "How far joining raises the film's levels against the substrate's, from where a common vacuum level puts them."}, "search": ["the learned potential PET-MAD, with D3's dispersion, relaxed 32 placings, and has a work of separation of 2.31 J/m² for this one", "ZrO₂ ends, before relaxing and in one cell of its face, in O₂, Zr₂ at 0.9 Å, O₂ at 1.6 Å, O₂ at 3.1 Å", "NiMnSb ends, before relaxing and in one cell of its face, in Mn, Ni at 0.8 Å, Sb at 1.7 Å", "the potential has no spin, and was given Ti in place of Mn", "in the search, magnetic NiMnSb kept its bulk's structure throughout"], "other_endings": [], "bonding": "shortest distance across 1.90 Å (Mn–O, the film's atom first); contacts within 1.17 times their covalent radii and 0.7 Å of both atoms' shortest: Mn–O 6.6 per nm² at 1.90–2.00 Å, Ni–Zr 2.2 per nm² at 3.48 Å", "magnetism": ["bulk NiMnSb is ferromagnetic, with 3.9 µB on Mn and 4.0 µB for each formula unit, which came lowest from 9 collinear starts in VASP's r²SCAN before it was relaxed, by 77 meV for each magnetic atom; longer and non-collinear orders weren't tried, and the real crystal's may differ", "in our DFT code's spheres, which differ from VASP's, its magnetic atoms nearest the interface have 3.3 to 3.4 µB on Mn, against 4.0 µB on Mn at the bare face; inside the slab they have 3.8 to 3.9 µB on Mn", "with spins started as in the bulk, the joined cell has 48.2 µB, and its parts 50.7"], "moments_of_the_structures_atoms_bohr_magnetons": [0.0, 0.0, -0.0, -0.0, 0.0, -0.0, 0.0, 0.0, -0.0, -0.0, 0.0, 0.0, 0.0, 0.0, -0.0, -0.0, 0.0, 0.0, 0.0, 0.0, -0.0, -0.0, 0.0, 0.0, -0.0, -0.0, -0.0, -0.0, -0.0, -0.0, -0.0, -0.0, -0.0, 0.0, -0.0, -0.0, 0.0, -0.0, -0.01, -0.01, 0.0, 0.01, 0.0, 0.0, -0.0, -0.0, 0.0, -0.0, 0.0, 0.0, -0.0, -0.0, 0.0, 0.0, 0.0, 0.0, -0.0, -0.0, 0.0, 0.0, 0.0, 0.0, -0.0, -0.0, 0.0, 0.0, -0.0, -0.0, 0.0, 0.0, -0.0, -0.0, -0.0, 0.0, -0.0, -0.0, -0.0, 0.0, 0.0, -0.0, 0.01, -0.02, 0.01, 0.04, -0.1, 0.12, 3.81, -0.05, 0.23, 3.89, -0.05, 0.19, 3.91, -0.05, 0.39, 3.4, -0.1, 0.11, 3.81, -0.05, 0.24, 3.86, -0.06, 0.16, 3.89, -0.04, 0.44, 3.4, -0.09, 0.11, 3.81, -0.05, 0.23, 3.85, -0.06, 0.18, 3.87, -0.04, 0.33, 3.27], "structure": {"cell_A": [[-7.192, 0.0, 0.0], [-3.596, -6.323, 0.0], [0.0, 0.0, 48.0]], "symbols": "O O Zr Zr O O O O Zr Zr O O O O Zr Zr O O O O Zr Zr O O O O Zr Zr O O O O Zr Zr O O O O Zr Zr O O O O Zr Zr O O O O Zr Zr O O O O Zr Zr O O O O Zr Zr O O O O Zr Zr O O O O Zr Zr O O O O Zr Zr O O Sb Ni Mn Sb Ni Mn Sb Ni Mn Sb Ni Mn Sb Ni Mn Sb Ni Mn Sb Ni Mn Sb Ni Mn Sb Ni Mn Sb Ni Mn Sb Ni Mn Sb Ni Mn", "substrate_atoms": 84, "positions_from_the_learned_potential_A": [[-5.41, -0.57, 7.45], [-7.19, -4.06, 7.67], [-7.17, -1.75, 8.4], [-5.4, -5.01, 8.28], [-5.39, -2.62, 8.97], [-7.2, -6.21, 9.23], [-5.4, -4.79, 10.37], [-7.19, -2.03, 10.64], [-7.19, -6.03, 11.28], [-5.39, -2.91, 11.23], [-5.39, -0.58, 11.85], [-7.19, -4.15, 12.13], [-5.39, -2.71, 13.32], [-7.19, -6.3, 13.61], [-7.19, -4.0, 14.2], [-5.39, -0.83, 14.2], [-5.39, -4.85, 14.8], [-7.19, -2.12, 15.09], [-5.39, -0.67, 16.28], [-7.19, -4.26, 16.57], [-7.19, -1.95, 17.16], [-5.39, -5.11, 17.16], [-5.39, -2.81, 17.75], [-7.19, -0.07, 18.05], [-5.39, -4.95, 19.23], [-7.19, -2.21, 19.53], [-7.19, -6.23, 20.12], [-5.39, -3.07, 20.12], [-5.39, -0.76, 20.71], [-7.19, -4.35, 21.01], [-5.34, -2.9, 22.25], [-0.1, -0.17, 22.52], [-7.27, -4.11, 23.02], [-5.46, -0.96, 23.04], [-5.52, -5.06, 23.72], [-7.08, -2.24, 24.06], [-4.9, -0.58, 25.06], [-7.52, -4.38, 25.37], [-7.5, -2.44, 26.07], [-5.51, -5.14, 25.77], [-5.34, -3.18, 26.29], [-6.45, -0.94, 27.03], [-1.82, -0.57, 7.45], [-3.59, -4.06, 7.67], [-3.58, -1.75, 8.4], [-8.99, -5.01, 8.28], [-1.79, -2.62, 8.97], [-3.6, -6.21, 9.23], [-8.99, -4.79, 10.37], [-3.59, -2.03, 10.64], [-3.59, -6.03, 11.28], [-1.8, -2.91, 11.23], [-1.8, -0.58, 11.85], [-3.6, -4.15, 12.13], [-1.8, -2.71, 13.32], [-3.6, -6.3, 13.61], [-3.6, -4.0, 14.2], [-1.8, -0.83, 14.2], [-8.99, -4.85, 14.8], [-3.6, -2.12, 15.09], [-1.8, -0.67, 16.28], [-3.6, -4.26, 16.57], [-3.6, -1.95, 17.16], [-8.99, -5.11, 17.16], [-1.8, -2.81, 17.75], [-3.6, -0.07, 18.05], [-8.99, -4.95, 19.23], [-3.6, -2.21, 19.53], [-3.6, -6.23, 20.12], [-1.8, -3.07, 20.12], [-1.8, -0.76, 20.71], [-3.6, -4.35, 21.01], [-1.74, -2.86, 22.21], [-3.57, -0.32, 22.49], [-3.62, -4.24, 23.05], [-1.84, -1.08, 23.12], [-8.99, -5.11, 23.24], [-3.38, -2.54, 24.2], [-1.75, -0.97, 25.38], [-3.52, -5.09, 25.29], [-3.72, -1.83, 26.12], [-9.13, -5.39, 26.37], [-2.21, -3.22, 26.89], [-6.83, -6.1, 27.09], [-5.08, -3.46, 40.55], [-3.88, -5.57, 39.71], [-6.28, -1.36, 38.87], [-3.88, -5.57, 37.19], [-6.28, -1.36, 36.35], [-5.08, -3.46, 35.51], [-6.28, -5.57, 33.84], [-5.08, -3.46, 33.0], [-3.88, -5.57, 32.16], [-5.08, -3.46, 30.48], [-3.88, -5.57, 29.64], [-6.28, -5.57, 28.8], [-1.48, -1.36, 40.55], [-7.47, -3.46, 39.71], [-6.28, -5.57, 38.87], [-7.47, -3.46, 37.19], [-6.28, -5.57, 36.35], [-1.48, -1.36, 35.51], [-2.68, -3.46, 33.84], [-1.48, -1.36, 33.0], [-7.47, -3.46, 32.16], [-1.48, -1.36, 30.48], [-7.47, -3.46, 29.64], [-2.68, -3.46, 28.8], [-8.67, -5.57, 40.55], [-3.88, -1.36, 39.71], [-2.68, -3.46, 38.87], [-3.88, -1.36, 37.19], [-2.68, -3.46, 36.35], [-8.67, -5.57, 35.51], [-6.28, -1.36, 33.84], [-8.67, -5.57, 33.0], [-3.88, -1.36, 32.16], [-8.67, -5.57, 30.48], [-3.88, -1.36, 29.64], [-6.28, -1.36, 28.8]], "relaxed_positions_A": [[-5.41, -0.57, 7.45], [-7.19, -4.06, 7.67], [-7.17, -1.75, 8.4], [-5.4, -5.01, 8.28], [-5.39, -2.62, 8.97], [-7.2, -6.21, 9.23], [-5.4, -4.79, 10.37], [-7.19, -2.03, 10.64], [-7.19, -6.03, 11.28], [-5.39, -2.91, 11.23], [-5.39, -0.58, 11.85], [-7.19, -4.15, 12.13], [-5.39, -2.71, 13.32], [-7.19, -6.3, 13.61], [-7.19, -4.0, 14.2], [-5.39, -0.83, 14.2], [-5.39, -4.85, 14.8], [-7.19, -2.12, 15.09], [-5.39, -0.67, 16.28], [-7.19, -4.26, 16.57], [-7.19, -1.95, 17.16], [-5.39, -5.11, 17.16], [-5.39, -2.81, 17.75], [-7.19, -0.07, 18.05], [-5.39, -4.95, 19.23], [-7.19, -2.21, 19.53], [-7.19, -6.23, 20.12], [-5.39, -3.07, 20.12], [-5.39, -0.76, 20.71], [-7.19, -4.35, 21.01], [-5.37, -2.91, 22.22], [-0.09, -0.18, 22.49], [-7.27, -4.11, 23.05], [-5.45, -0.95, 23.04], [-5.53, -5.07, 23.75], [-7.1, -2.25, 24.05], [-4.95, -0.59, 25.0], [-7.48, -4.42, 25.4], [-7.44, -2.38, 26.08], [-5.56, -5.2, 25.89], [-5.35, -3.16, 26.24], [-6.46, -0.86, 27.01], [-1.82, -0.57, 7.45], [-3.59, -4.06, 7.67], [-3.58, -1.75, 8.4], [-8.99, -5.01, 8.28], [-1.79, -2.62, 8.97], [-3.6, -6.21, 9.23], [-8.99, -4.79, 10.37], [-3.59, -2.03, 10.64], [-3.59, -6.03, 11.28], [-1.8, -2.91, 11.23], [-1.8, -0.58, 11.85], [-3.6, -4.15, 12.13], [-1.8, -2.71, 13.32], [-3.6, -6.3, 13.61], [-3.6, -4.0, 14.2], [-1.8, -0.83, 14.2], [-8.99, -4.85, 14.8], [-3.6, -2.12, 15.09], [-1.8, -0.67, 16.28], [-3.6, -4.26, 16.57], [-3.6, -1.95, 17.16], [-8.99, -5.11, 17.16], [-1.8, -2.81, 17.75], [-3.6, -0.07, 18.05], [-8.99, -4.95, 19.23], [-3.6, -2.21, 19.53], [-3.6, -6.23, 20.12], [-1.8, -3.07, 20.12], [-1.8, -0.76, 20.71], [-3.6, -4.35, 21.01], [-1.7, -2.84, 22.18], [-3.57, -0.3, 22.44], [-3.66, -4.27, 23.09], [-1.84, -1.06, 23.13], [-9.01, -5.09, 23.24], [-3.41, -2.48, 24.09], [-1.75, -0.94, 25.33], [-3.55, -5.03, 25.31], [-3.74, -1.9, 26.02], [-9.13, -5.39, 26.38], [-2.16, -3.15, 26.78], [-7.05, -6.36, 27.1], [-5.12, -3.4, 40.33], [-3.92, -5.51, 39.49], [-6.31, -1.29, 38.66], [-3.92, -5.51, 36.98], [-6.31, -1.29, 36.14], [-5.12, -3.4, 35.3], [-6.31, -5.51, 33.62], [-5.12, -3.4, 32.75], [-3.93, -5.5, 31.93], [-5.1, -3.43, 30.18], [-3.93, -5.47, 29.3], [-6.38, -5.52, 28.78], [-1.52, -1.29, 40.33], [-7.51, -3.4, 39.49], [-6.31, -5.51, 38.66], [-7.51, -3.4, 36.98], [-6.31, -5.51, 36.14], [-1.52, -1.29, 35.3], [-2.72, -3.4, 33.62], [-1.53, -1.29, 32.79], [-7.52, -3.4, 31.96], [-1.52, -1.28, 30.26], [-7.51, -3.41, 29.41], [-2.64, -3.41, 28.7], [-8.71, -5.51, 40.33], [-3.92, -1.29, 39.49], [-2.72, -3.4, 38.66], [-3.92, -1.29, 36.98], [-2.72, -3.4, 36.14], [-8.71, -5.51, 35.3], [-6.31, -1.29, 33.62], [-8.73, -5.5, 32.8], [-3.93, -1.29, 32.0], [-8.75, -5.49, 30.27], [-3.93, -1.31, 29.54], [-6.36, -1.3, 28.86]], "largest_force_eV_per_A": 0.061}, "run_times": ["structure search with the learned potential PET-MAD and D3 (120 atoms): 320 s on 16 vCPUs (AMD EPYC).", "r²SCAN+rVV10 potentials and edges of a bulk crystal in our DFT code (6 atoms): 4 s on 16 vCPUs (AMD EPYC).", "HSE06 band edges of a bulk crystal in our DFT code (6 atoms): 6 s on 16 vCPUs (AMD EPYC).", "r²SCAN+rVV10 relaxation of a slab in our DFT code, 3 runs (36 to 120 atoms): 88 to 3,295 s each on 16 vCPUs (AMD EPYC).", "r²SCAN+rVV10 single point of a slab in our DFT code (120 atoms): 430 s on 60 vCPUs (Intel Xeon).", "r²SCAN+rVV10 single point of a slab in our DFT code, 2 runs (36 to 84 atoms): 119 to 147 s each on 16 vCPUs (AMD EPYC)."]}